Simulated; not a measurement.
{"material": "I4/mmm Bi₂O₂Se(103) on P4/nmm AgLaOS(001)", "family": "junctions of semiconductors and insulators", "design": {"substrate": "AgLaOS", "film": "Bi2O2Se", "fit": 1}, "method": "One abrupt interface between two stoichiometric slabs in vacuum, at 0 K, with the film strained to the substrate. Indices are on the axes of each space group's standard setting. Each crystal was relaxed beforehand in r²SCAN+rVV10 in VASP. The learned potential PET-MAD ranked its faces and endings, and with D3 chose the arrangement, and but for magnetic metals and some other magnets set the film's thinning and inner displacements and each slab's far face, which DFT holds as they are. r²SCAN+rVV10 in our DFT code (PAW, 480 eV, dipole correction) relaxed up to 6 Å on each side of the interface, and the same atoms of each slab alone, for up to three pairs of endings. The values are those of the pair with the highest work of separation less the cost of its two cuts, which is the potential's less what the bare slabs gain in DFT. Band edges are those of the unstrained bulk crystals in HSE06, plus any spin–orbit shift, lined up by the atoms' potentials in each slab's middle, and followed to the interface along any field there. The spin–orbit shifts of Bi₂O₂Se are HSE06's own, on that build. They're how far the whole zone's edges move, against the mean potential, when the coupling is turned on. The spin–orbit shifts of AgLaOS are from r²SCAN in VASP.", "check_against_measurements": {"summary": "The valence offsets were compared with published measurements on 103 pairs, whatever face was measured, and the conduction offsets on 40, many of them derived from measured gaps. They were 0.91 and 0.93 eV off (root mean square). Half of the valence offsets were within 0.38 eV, but 19 missed by over 1 eV, and the worst by 3.9 eV. Sorted afterwards, those with a face that is said to be made neutral by a partly filled plane, or with a warning of a field, did no better than predicting no change, and those with a gap of over 6 eV were about 1.2 eV off. The work and the dipole are unchecked. About a fifth of the library was added after this comparison: most of its magnets, ordered alloys and semimetals, every crystal of over 24 atoms, and those with Pr, Nd or a noble gas.", "properties": {"valence offset": {"bar": "missed, with a mean error in a change of 0.92 eV, against a bar of 0.35 and 1.76 for predicting no change", "least_change_taken_as_resolved": "0.95 eV"}, "conduction offset": {"bar": "missed, with a mean error in a change of 0.70 eV, against a bar of 0.35 and 1.42 for predicting no change", "least_change_taken_as_resolved": "0.95 eV"}}}, "known_limit": "Our DFT code often warns that a k-mesh, which is shifted off Γ, lacks the crystal's symmetry. For 107 bulk crystals with that warning, the HSE06 gaps were within 0.1 eV of VASP's. Its effect on the slabs is untested.", "warnings": ["Nothing tests how far the two crystals would react in time, or whether this interface could be grown. Other faces, endings or oxygen contents can give very different values."], "caution": "Some of these results are doubtful; see the notes after them.", "substrate": {"formula": "AgLaOS", "space_group": "P4/nmm", "lattice_lengths_A": [4.052, 4.052, 9.009], "face": "(001)", "cells_in_the_ending": 1, "outer_planes_before_relaxing": "Ag, S at 1.7 Å (the cut goes through a plane of Ag₂, and leaves it partly filled, with Ag)", "on_the_relaxed_bare_face": "each element's outermost atom lies at a depth of 0.0 Å for Ag, 1.2 Å for S, 2.8 Å for La and 4.0 Å for O", "hse06_gap_eV": 2.39, "r2scan_rvv10_gap_without_spin_orbit_coupling_eV": 1.77, "spin_orbit_coupling_included": true, "bare_ionisation_energy_eV": null, "bare_electron_affinity_eV": null}, "film": {"formula": "Bi2O2Se", "space_group": "I4/mmm", "lattice_lengths_A": [3.884, 3.884, 12.224], "face": "(103)", "cells_in_the_ending": 1, "outer_planes_before_relaxing": "O, BiSe at 0.6 Å, Bi at 0.9 Å, O at 1.4 Å", "on_the_relaxed_bare_face": "each element's outermost atom lies at a depth of 0.0 Å for O, 0.6 Å for Bi and 0.9 Å for Se", "note": "The lattice lengths are the unstrained crystal's, and the bare levels the strained film's.", "hse06_gap_eV": 0.86, "r2scan_rvv10_gap_without_spin_orbit_coupling_eV": 0.85, "spin_orbit_coupling_included": true, "bare_ionisation_energy_eV": 5.52, "bare_electron_affinity_eV": 4.66}, "fit": "2 cells of Bi₂O₂Se(103) on 4 of AgLaOS(001), with [010] along [100], in 65.7 Å² and 144 atoms; the film is strained by +4.3% and −4.0% in the plane and +0.6% along its normal", "values": {"valence_offset_eV": -0.82, "conduction_offset_eV": -2.36, "work_of_separation_J_per_m2": null, "shortest_distance_across_A": 2.4, "interface_dipole_eV": null, "alignment": "staggered (type II), with the lower conduction edge in Bi₂O₂Se and the higher valence edge in AgLaOS"}, "standard_errors": {"valence_offset_eV": 0.2, "conduction_offset_eV": 0.2, "interface_dipole_eV": null}, "definitions": {"valence_offset_eV": "The film's valence edge less the substrate's.", "conduction_offset_eV": "The film's conduction edge less the substrate's.", "work_of_separation_J_per_m2": "The energy to part the interface into two relaxed slabs, with the film still strained.", "shortest_distance_across_A": "The shortest distance between an atom of the substrate and one of the film.", "interface_dipole_eV": "How far joining raises the film's levels against the substrate's, from where a common vacuum level puts them.", "standard_errors": "Rough allowances for tied endings, a field in a slab, charge in r²SCAN's bands or a semimetal's gap on the k-mesh. They aren't statistical, and leave out the method's own error."}, "search": ["AgLaOS ends, before relaxing and in one cell of its face, in Ag, S at 1.7 Å (the cut goes through a plane of Ag₂, and leaves it partly filled, with Ag)", "Bi₂O₂Se ends, before relaxing and in one cell of its face, in O, BiSe at 0.6 Å, Bi at 0.9 Å, O at 1.4 Å"], "other_endings": [], "bonding": "shortest distance across 2.40 Å (O–Ag, the film's atom first); contacts within 1.17 times their covalent radii and 0.7 Å of both atoms' shortest: O–Ag 3.0 per nm² at 2.40–2.41 Å, Se–Ag 3.0 per nm² at 2.55 Å, Bi–Ag 3.0 per nm² at 3.01–3.04 Å", "structure": {"cell_A": [[4.052, 0.0, 0.0], [0.0, 16.209, 0.0], [0.0, 0.0, 53.76]], "symbols": "Ag S La O O La S Ag Ag S La O O La S Ag Ag S La O O La S Ag Ag S La O O La S Ag Ag S La O O La S Ag Ag S La O O La S Ag Ag S La O O La S Ag Ag S La O O La S Ag O Bi Se Bi O O Bi Se Bi O O Bi Se Bi O O Bi Se Bi O O Bi Se Bi O O Bi Se Bi O O Bi Se Bi O O Bi Se Bi O O Bi Se Bi O O Bi Se Bi O O Bi Se Bi O O Bi Se Bi O O Bi Se Bi O O Bi Se Bi O O Bi Se Bi O O Bi Se Bi O", "substrate_atoms": 64, "positions_from_the_learned_potential_A": [[0.0, 16.2, 6.82], [4.04, 2.02, 8.02], [2.02, 16.21, 9.67], [4.05, 16.21, 10.86], [2.03, 2.03, 10.89], [0.0, 2.03, 12.12], [2.03, 0.0, 13.65], [0.0, 0.0, 15.39], [2.03, 2.03, 15.39], [0.0, 2.03, 17.13], [2.03, 0.0, 18.66], [0.0, 16.21, 19.84], [2.02, 2.04, 19.87], [4.05, 2.03, 21.13], [2.1, 0.06, 22.59], [1.77, 1.96, 24.2], [0.0, 4.05, 6.82], [4.04, 6.07, 8.02], [2.02, 4.05, 9.67], [4.05, 4.05, 10.86], [2.03, 6.08, 10.89], [0.0, 6.08, 12.12], [2.03, 4.05, 13.65], [0.0, 4.05, 15.39], [2.03, 6.08, 15.39], [0.0, 6.08, 17.13], [2.03, 4.05, 18.66], [0.0, 4.06, 19.87], [2.03, 6.07, 19.89], [0.02, 6.09, 21.1], [1.95, 3.96, 22.74], [2.16, 6.11, 23.82], [0.0, 8.1, 6.82], [4.04, 10.12, 8.02], [2.02, 8.1, 9.67], [4.05, 8.1, 10.86], [2.03, 10.13, 10.89], [0.0, 10.13, 12.12], [2.03, 8.1, 13.65], [0.0, 8.1, 15.39], [2.03, 10.13, 15.39], [0.0, 10.13, 17.13], [2.03, 8.1, 18.66], [0.0, 8.1, 19.84], [2.03, 10.14, 19.87], [0.01, 10.13, 21.13], [1.96, 8.16, 22.6], [2.32, 10.07, 24.2], [0.0, 12.15, 6.82], [4.04, 14.18, 8.02], [2.02, 12.16, 9.67], [4.05, 12.16, 10.86], [2.03, 14.18, 10.89], [0.0, 14.18, 12.12], [2.03, 12.16, 13.65], [0.0, 12.16, 15.39], [2.03, 14.18, 15.39], [0.0, 14.18, 17.13], [2.03, 12.16, 18.66], [0.01, 12.16, 19.87], [2.03, 14.18, 19.89], [4.04, 14.19, 21.1], [2.1, 12.06, 22.74], [1.9, 14.22, 23.81], [2.94, 11.37, 46.94], [2.93, 13.47, 46.34], [1.01, 15.95, 46.1], [0.46, 10.33, 46.07], [0.95, 12.67, 45.55], [3.03, 13.78, 44.12], [3.07, 16.0, 43.62], [3.21, 10.46, 43.51], [0.98, 12.92, 43.32], [1.04, 15.14, 42.74], [3.08, 0.15, 41.31], [1.06, 10.49, 40.72], [3.08, 12.99, 40.62], [1.06, 15.44, 40.51], [1.06, 1.5, 39.93], [1.06, 10.83, 38.48], [1.06, 13.06, 37.9], [3.08, 15.57, 37.79], [3.08, 9.91, 37.68], [3.08, 12.17, 37.1], [1.06, 13.4, 35.65], [1.06, 15.64, 35.07], [1.06, 10.03, 34.96], [3.08, 12.48, 34.86], [3.08, 14.75, 34.27], [1.06, 15.97, 32.83], [3.09, 10.1, 32.24], [1.06, 12.61, 32.14], [3.08, 15.06, 32.03], [3.08, 1.11, 31.44], [3.02, 10.43, 29.99], [2.94, 12.64, 29.43], [1.21, 15.14, 29.21], [3.11, 1.46, 29.18], [0.97, 11.78, 28.62], [2.93, 12.93, 27.18], [2.64, 15.2, 26.69], [1.13, 1.53, 26.65], [0.9, 12.08, 26.37], [0.88, 14.26, 25.88], [0.91, 3.26, 46.94], [0.9, 5.36, 46.34], [3.04, 7.85, 46.1], [2.49, 2.22, 46.07], [2.98, 4.57, 45.55], [1.01, 5.68, 44.12], [1.05, 7.9, 43.62], [1.18, 2.36, 43.51], [3.0, 4.81, 43.32], [3.07, 7.03, 42.74], [1.06, 8.26, 41.31], [3.09, 2.39, 40.72], [1.06, 4.89, 40.62], [3.08, 7.34, 40.51], [3.08, 9.6, 39.93], [3.08, 2.73, 38.48], [3.09, 4.96, 37.9], [1.06, 7.46, 37.79], [1.06, 1.81, 37.68], [1.06, 4.07, 37.1], [3.08, 5.3, 35.65], [3.09, 7.53, 35.07], [3.08, 1.93, 34.96], [1.06, 4.38, 34.86], [1.06, 6.64, 34.27], [3.08, 7.87, 32.83], [1.06, 2.0, 32.24], [3.08, 4.5, 32.14], [1.06, 6.95, 32.03], [1.06, 9.21, 31.44], [1.12, 2.33, 29.99], [1.19, 4.55, 29.43], [2.94, 7.04, 29.2], [1.03, 9.56, 29.18], [3.16, 3.68, 28.62], [1.2, 4.83, 27.17], [1.5, 7.1, 26.68], [3.01, 9.64, 26.64], [3.23, 3.98, 26.36], [3.24, 6.15, 25.86]], "relaxed_positions_A": [[0.0, 16.2, 6.82], [4.04, 2.02, 8.02], [2.02, 16.21, 9.67], [4.05, 16.21, 10.86], [2.03, 2.03, 10.89], [0.0, 2.03, 12.12], [2.03, 0.0, 13.65], [0.0, 0.0, 15.39], [2.03, 2.03, 15.39], [0.0, 2.03, 17.13], [2.03, 0.0, 18.66], [0.01, 16.2, 19.87], [2.03, 2.03, 19.9], [4.05, 2.02, 21.14], [2.15, 0.04, 22.66], [1.75, 1.87, 24.26], [0.0, 4.05, 6.82], [4.04, 6.07, 8.02], [2.02, 4.05, 9.67], [4.05, 4.05, 10.86], [2.03, 6.08, 10.89], [0.0, 6.08, 12.12], [2.03, 4.05, 13.65], [0.0, 4.05, 15.39], [2.03, 6.08, 15.39], [0.0, 6.08, 17.13], [2.03, 4.05, 18.66], [-0.0, 4.06, 19.9], [2.02, 6.07, 19.9], [0.0, 6.09, 21.11], [1.99, 3.89, 22.86], [2.02, 6.07, 23.83], [0.0, 8.1, 6.82], [4.04, 10.12, 8.02], [2.02, 8.1, 9.67], [4.05, 8.1, 10.86], [2.03, 10.13, 10.89], [0.0, 10.13, 12.12], [2.03, 8.1, 13.65], [0.0, 8.1, 15.39], [2.03, 10.13, 15.39], [0.0, 10.13, 17.13], [2.03, 8.1, 18.66], [-0.01, 8.1, 19.87], [2.03, 10.13, 19.9], [0.0, 10.13, 21.14], [1.91, 8.14, 22.66], [2.33, 9.97, 24.26], [0.0, 12.15, 6.82], [4.04, 14.18, 8.02], [2.02, 12.16, 9.67], [4.05, 12.16, 10.86], [2.03, 14.18, 10.89], [0.0, 14.18, 12.12], [2.03, 12.16, 13.65], [0.0, 12.16, 15.39], [2.03, 14.18, 15.39], [0.0, 14.18, 17.13], [2.03, 12.16, 18.66], [0.0, 12.16, 19.9], [2.03, 14.17, 19.9], [4.05, 14.19, 21.11], [2.07, 11.99, 22.86], [2.04, 14.18, 23.82], [2.93, 11.41, 46.96], [2.92, 13.51, 46.36], [1.01, 15.99, 46.12], [0.45, 10.37, 46.09], [0.95, 12.71, 45.57], [3.03, 13.82, 44.14], [3.07, 16.04, 43.64], [3.2, 10.5, 43.53], [0.97, 12.96, 43.34], [1.04, 15.18, 42.76], [3.08, 0.19, 41.33], [1.06, 10.53, 40.74], [3.08, 13.03, 40.64], [1.05, 15.48, 40.53], [1.05, 1.54, 39.95], [1.05, 10.87, 38.5], [1.06, 13.1, 37.92], [3.08, 15.61, 37.81], [3.08, 9.95, 37.7], [3.08, 12.21, 37.12], [1.05, 13.44, 35.67], [1.06, 15.68, 35.09], [1.05, 10.07, 34.98], [3.08, 12.52, 34.88], [3.08, 14.79, 34.29], [1.05, 16.01, 32.85], [3.08, 10.14, 32.26], [1.05, 12.65, 32.16], [3.08, 15.1, 32.05], [3.08, 1.15, 31.46], [3.01, 10.47, 30.03], [2.93, 12.67, 29.4], [1.23, 15.19, 29.24], [3.09, 1.48, 29.2], [0.97, 11.82, 28.62], [2.92, 12.98, 27.16], [2.64, 15.2, 26.62], [1.12, 1.6, 26.71], [0.9, 12.1, 26.35], [0.84, 14.29, 25.9], [0.9, 3.3, 46.96], [0.9, 5.4, 46.36], [3.03, 7.89, 46.12], [2.48, 2.26, 46.09], [2.97, 4.61, 45.57], [1.0, 5.72, 44.14], [1.04, 7.94, 43.64], [1.18, 2.4, 43.53], [3.0, 4.85, 43.34], [3.06, 7.07, 42.76], [1.05, 8.3, 41.33], [3.08, 2.43, 40.74], [1.05, 4.93, 40.64], [3.08, 7.38, 40.53], [3.08, 9.64, 39.95], [3.08, 2.77, 38.5], [3.08, 5.0, 37.92], [1.05, 7.5, 37.81], [1.05, 1.85, 37.7], [1.05, 4.11, 37.12], [3.08, 5.34, 35.67], [3.08, 7.57, 35.09], [3.08, 1.97, 34.98], [1.05, 4.42, 34.88], [1.05, 6.68, 34.29], [3.08, 7.91, 32.85], [1.06, 2.04, 32.26], [3.08, 4.54, 32.16], [1.05, 6.99, 32.05], [1.05, 9.25, 31.46], [1.12, 2.37, 30.03], [1.2, 4.57, 29.39], [2.91, 7.08, 29.24], [1.05, 9.58, 29.2], [3.16, 3.72, 28.61], [1.21, 4.87, 27.16], [1.48, 7.1, 26.6], [3.01, 9.7, 26.71], [3.23, 4.0, 26.34], [3.28, 6.19, 25.88]], "largest_force_eV_per_A": 0.078}, "notes_on_the_results": {"warnings": ["AgLaOS's bare levels, and so the dipole, are those of its partly filled plane, and may be far from a real surface's. So may the line-up, where the crystals hardly bond.", "In r²SCAN's narrower gaps the two crystals' bands overlap, so charge that passes between them may make the offsets too small.", "The comparison with measurements had no search of the whole zone, and took every spin–orbit shift from r²SCAN, so it doesn't test how the edges of Bi₂O₂Se are found here."], "why_null": "Values of bare_ionisation_energy_eV, bare_electron_affinity_eV, work_of_separation_J_per_m2 and interface_dipole_eV that aren't known to be sound are left out."}, "run_times": ["structure search with the learned potential PET-MAD and D3 (144 atoms): 260 s on 16 vCPUs (Intel Xeon).", "r²SCAN+rVV10 potentials and edges of a bulk crystal in our DFT code, 2 runs (5 to 8 atoms): 5 to 13 s each on 16 vCPUs (AMD EPYC, Intel Xeon).", "HSE06 band edges of a bulk crystal in our DFT code, 2 runs (5 to 8 atoms): 6 to 17 s each on 16 vCPUs (AMD EPYC, Intel Xeon).", "r²SCAN+rVV10 relaxation of a slab in our DFT code, 3 runs (64 to 144 atoms): 82 to 568 s each on 16 vCPUs (AMD EPYC).", "r²SCAN+rVV10 single point of a slab in our DFT code, 3 runs (64 to 144 atoms): 22 to 214 s each on 16 vCPUs (AMD EPYC, Intel Xeon).", "HSE06 band edges of AgLaOS, at listed points and over the zone, in our DFT code (8 atoms): 15 s on 16 vCPUs (Intel Xeon).", "HSE06 band edges of Bi₂O₂Se, at listed points and over the zone, in our DFT code (5 atoms): 14 s on 16 vCPUs (AMD EPYC).", "HSE06 band edges of Bi₂O₂Se over the zone, without and with spin–orbit coupling, each started from r²SCAN, in our DFT code (5 atoms): 34 s on 16 vCPUs (Intel Xeon)."]}